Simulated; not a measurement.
{"material": "MoRh3", "structure_type": "space group P6_3/mmc", "space_group": "P6_3/mmc (194)", "method": "Plane-wave PAW DFT, on a perfect, fully ordered crystal. r²SCAN, PBEsol and RPBE each relaxed it at 0 K within its space group, and searched its primitive cell for a lower electronic or magnetic state. Each keeps its own lattice. The main method is r²SCAN, whose lattice and moments any further method takes, with no such search. Spin–orbit coupling is left out unless it's named. The values are thermal means at 295 K over the interpolated bands' Fermi surface, of both spins. ρλ is the resistivity times the mean free path if every state has the same path, and at equal specularity and reflection a lower one usually means that walls and grain boundaries cost less. Its mean is that of the mean conductivity. The ballistic conductance is per area of the named plane. Sheets are counted in the double-zone scheme where the space group sticks bands together. A separate HSE06 run did search for a lower state, and the doubts give its result. These values have no lab check of their own.", "conventional_cell_by_method": {"r²SCAN": {"a_A": 5.4617, "c_A": 4.3365}, "PBEsol": {"a_A": 5.4317, "c_A": 4.3189}, "RPBE": {"a_A": 5.5293, "c_A": 4.3885}}, "primitive_cell_in_r²SCAN": {"vectors_A": [[5.4617, 0.0, 0.0], [-2.7309, 4.73, 0.0], [0.0, 0.0, 4.3365]], "fractional_sites": [["Mo", 0.3333, 0.6667, 0.25], ["Mo", 0.6667, 0.3333, 0.75], ["Rh", 0.8332, 0.6664, 0.25], ["Rh", 0.3336, 0.1668, 0.25], ["Rh", 0.8332, 0.1668, 0.25], ["Rh", 0.1668, 0.3336, 0.75], ["Rh", 0.6664, 0.8332, 0.75], ["Rh", 0.1668, 0.8332, 0.75]]}, "doubts": ["Some of these results are doubtful; see the notes after them."], "by_method": {"r²SCAN": {"rho_lambda_1e-16_ohm_m2": {"along a": 9.78, "along c": 7.71, "mean": 8.98}, "ballistic_conductance_1e15_S_m2": {"(0001)": 0.859, "(10-10)": 0.751, "(11-20)": 0.756, "(10-11)": 0.883, "mean over all planes": 0.835}, "area_of_both_spins_per_A2": 34.0, "mean_speed_1e5_m_s": 4.4, "states_per_eV_and_atom": 0.83}, "PBEsol": {"rho_lambda_1e-16_ohm_m2": {"along a": 9.55, "along c": 7.72, "mean": 8.85}, "ballistic_conductance_1e15_S_m2": {"(0001)": 0.861, "(10-10)": 0.766, "(11-20)": 0.772, "(10-11)": 0.893, "mean over all planes": 0.847}, "area_of_both_spins_per_A2": 34.5, "mean_speed_1e5_m_s": 4.36, "states_per_eV_and_atom": 0.825}, "RPBE": {"rho_lambda_1e-16_ohm_m2": {"along a": 9.97, "along c": 8.02, "mean": 9.22}, "ballistic_conductance_1e15_S_m2": {"(0001)": 0.828, "(10-10)": 0.735, "(11-20)": 0.74, "(10-11)": 0.858, "mean over all planes": 0.813}, "area_of_both_spins_per_A2": 33.1, "mean_speed_1e5_m_s": 4.05, "states_per_eV_and_atom": 0.915}, "r²SCAN with spin–orbit coupling": {"rho_lambda_1e-16_ohm_m2": {"along a": 9.94, "along c": 7.82, "mean": 9.12}, "ballistic_conductance_1e15_S_m2": {"(0001)": 0.847, "(10-10)": 0.74, "(11-20)": 0.745, "(10-11)": 0.87, "mean over all planes": 0.823}, "area_of_both_spins_per_A2": 33.5, "mean_speed_1e5_m_s": 4.31, "states_per_eV_and_atom": 0.83}, "LAK": {"rho_lambda_1e-16_ohm_m2": {"along a": 9.86, "along c": 7.61, "mean": 8.97}, "ballistic_conductance_1e15_S_m2": {"(0001)": 0.869, "(10-10)": 0.748, "(11-20)": 0.753, "(10-11)": 0.887, "mean over all planes": 0.836}, "area_of_both_spins_per_A2": 34.1, "mean_speed_1e5_m_s": 4.37, "states_per_eV_and_atom": 0.843}, "TASK": {"rho_lambda_1e-16_ohm_m2": {"along a": 9.63, "along c": 7.61, "mean": 8.85}, "ballistic_conductance_1e15_S_m2": {"(0001)": 0.873, "(10-10)": 0.764, "(11-20)": 0.769, "(10-11)": 0.896, "mean over all planes": 0.848}, "area_of_both_spins_per_A2": 34.6, "mean_speed_1e5_m_s": 4.6, "states_per_eV_and_atom": 0.816}, "HSE06": {"rho_lambda_1e-16_ohm_m2": {"along a": 10.6, "along c": 7.74, "mean": 9.45}, "ballistic_conductance_1e15_S_m2": {"(0001)": 0.843, "(10-10)": 0.696, "(11-20)": 0.702, "(10-11)": 0.849, "mean over all planes": 0.793}, "area_of_both_spins_per_A2": 32.3, "mean_speed_1e5_m_s": 5.09, "states_per_eV_and_atom": 0.676}}, "mean_rho_lambda": {"range_across_methods_as_percent_of_their_mean": 6.7, "over_copper's_in_the_same_functional": {"r²SCAN": 1.37, "PBEsol": 1.36, "RPBE": 1.33, "r²SCAN with spin–orbit coupling": 1.38, "LAK": 1.36, "TASK": 1.35, "HSE06": 1.44}}, "sheets_in_r²SCAN_at_0_K_with_at_least_1_percent_of_the_area": [{"copies": 1, "form": "open", "percent_of_the_area": 64.0, "mean_speed_1e5_m_s": 3.68}, {"copies": 1, "form": "closed, around holes", "percent_of_the_area": 6.9, "mean_speed_1e5_m_s": 4.07}, {"copies": 2, "form": "closed, around holes", "percent_of_the_area": 14.0, "mean_speed_1e5_m_s": 6.71}, {"copies": 1, "form": "closed, around holes", "percent_of_the_area": 2.7, "mean_speed_1e5_m_s": 8.97}, {"copies": 6, "form": "closed, around electrons", "percent_of_the_area": 9.3, "mean_speed_1e5_m_s": 3.75}, {"copies": 2, "form": "closed, around holes", "percent_of_the_area": 2.8, "mean_speed_1e5_m_s": 6.42}], "percent_of_the_projected_states_within_0.1_eV_of_the_Fermi_level_in_r²SCAN": {"Mo s": 1, "Mo d": 20, "Rh s": 2, "Rh p": 2, "Rh d": 75}, "notes_on_the_results": {"doubts": ["In HSE06 the program warned of a possible lower state, with a gap or unpaired spins, though true metals can get that warning too. A search of the primitive cell found one 2.1 meV an atom lower, with opposed moments of up to 0.39 µB. All other HSE06 values here are of the higher state. In HSE06 the lower one's mean ρλ is 14.4e-16 Ω m², or 1.53 times the higher one's. Hybrids tend to overstate metals' magnetism, and no finer mesh was tried, so the real crystal may have no such state."]}, "run_times": ["r²SCAN relaxation of the crystal, with a search for lower electronic states, in the DFT code (8 atoms): 128 s on 32 vCPUs (Intel Xeon).", "PBEsol relaxation of the crystal, with a search for lower electronic states, in the DFT code (8 atoms): 84 s on 32 vCPUs (Intel Xeon).", "RPBE relaxation of the crystal, with a search for lower electronic states, in the DFT code (8 atoms): 38 s on 32 vCPUs (AMD EPYC).", "r²SCAN Fermi surface, in the DFT code (8 atoms): 34 s on 16 vCPUs (Intel Xeon Platinum 8488C).", "PBEsol Fermi surface, in the DFT code (8 atoms): 22 s on 16 vCPUs (Intel Xeon Platinum 8488C).", "RPBE Fermi surface, in the DFT code (8 atoms): 18 s on 16 vCPUs (Intel Xeon Platinum 8488C).", "r²SCAN with spin–orbit coupling Fermi surface, in the DFT code (8 atoms): 81 s on 16 vCPUs (Intel Xeon Platinum 8488C).", "LAK Fermi surface, in the DFT code (8 atoms): 31 s on 16 vCPUs (Intel Xeon Platinum 8488C).", "TASK Fermi surface, in the DFT code (8 atoms): 24 s on 16 vCPUs (Intel Xeon Platinum 8488C).", "HSE06 Fermi surface, in the DFT code (8 atoms): 73 s on 16 vCPUs (Intel Xeon Platinum 8488C).", "HSE06 Fermi surface after a search for lower electronic states, in the DFT code (8 atoms): 648 s on 16 vCPUs (AMD EPYC)."]}